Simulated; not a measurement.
{"series": "Ag clusters on α-cristobalite SiO₂(101) with 2.4 OSiMe₃ and 2.4 OH per nm²", "what_changes": "the number of atoms", "about": "These values are gathered from the members' own records, and the series may have further members that aren't given here. A pair of members is compared in the methods that have both. The methods disagree on it if two put it in opposite orders, each by more than any stated margin, and it's otherwise too close to tell if one is within that margin. Signs are counted likewise. A percentage is null where the mean size is within the margin. Agreement between methods doesn't show that they're right.", "quantities": [{"quantity": "heaped less flat, for the whole cluster (positive if flat is lower), in eV", "methods_and_checks": ["Slab DFT in our DFT code, on the lowest flat and heaped clusters that a search with learned potentials and DFT found. Each semilocal method relaxed those, and any hybrid's or VASP's values are single points. A positive binding is a gain. One that breaks or much stretches a bond of the slab counts as reacted, and is used only where no other was found, or where most clusters react. A cluster is heaped if an atom sits on top of others, or stands over 1.2 Å above one and clearly further from the slab, so an upright one counts. Any other is called flat, and can be tilted, puckered or even three-dimensional. Either may be a saddle. This method missed our own marks against measurements. In r²SCAN+rVV10, dimers' binding on metals had a median error of 47% (0.09 eV; always guessing the measured median gives 34%), too strong in 6 of 14, with the right sign in 10 of 11 changes over 0.1 eV. Lone atoms' binding, nearly all on metals, had a median error of 26% (0.53 eV; always guessing the measured median gives 15%), too strong in 21 of 26, with the right sign in 48 of 62 changes over 0.1 eV. Whether the flat cluster of six is the lower gave the observed wetting in 50 of 59 pairs, and wrongly said 'wets' in 9 and 'does not wet' in 0, while guessing that metals alone are wetted gets 50. No nitride, silica or passivated face was among these. The search can miss a form's lowest cluster, and the slab, its mesh or a sheet's cell can be too small. A search of twice the effort from another seed, on 25 random pairs whose surface mostly stays intact, ended over 0.1 eV lower for 8 of 129 structures and as much higher for 1 (by at most 1.2 eV, or 11% of that one's binding against free atoms). It found 6 forms that the first hadn't, and missed 3. With a denser mesh (and a metal one layer thicker) or a wider sheet, the binding per atom of 12 clusters of four against free atoms moved by at most 0.09 eV (2%). Heaped less flat moved by at most 0.11 eV (10% of its mean size), but for one case whose new search missed the lowest heap, by 2.0 eV."], "members": [{"member": "2 atoms", "note": "Its flat form's atoms differ in height by 0.9 Å, so that form isn't a level layer. Its own record lists doubts.", "r²SCAN+rVV10": 0.1, "PBEsol": 0.05, "rev-vdW-DF2": -0.01, "HSE06+D3(BJ)": -0.04}, {"member": "3 atoms", "note": "Its flat form's atoms differ in height by 1.2 Å, so that form isn't a level layer. Its own record lists doubts.", "r²SCAN+rVV10": -0.14, "PBEsol": -0.14, "rev-vdW-DF2": -0.22}, {"member": "4 atoms", "note": "Its flat form's atoms differ in height by 1.8 Å, so that form isn't a level layer. Its own record lists doubts.", "r²SCAN+rVV10": 0.01, "HSE06+D3(BJ)": -0.04}, {"member": "5 atoms", "note": "Its flat form's atoms differ in height by 1.8 Å, so that form isn't a level layer. Its own record lists doubts.", "r²SCAN+rVV10": 0.18}], "agreement": {"margin": 0.05, "all methods": {"on_each_member's_sign": {"agree": 1, "disagree": 0, "too_close_to_tell": 2}, "on_each_pair's_order": {"agree": 1, "disagree": 0, "too_close_to_tell": 1}}, "PBEsol against r²SCAN+rVV10": {"on_each_member's_sign": {"agree": 1, "disagree": 0, "too_close_to_tell": 1}, "on_each_pair's_order": {"agree": 1, "disagree": 0}, "mean_difference": -0.025, "mean_absolute_difference_as_percent_of_the_mean_size": 20.8, "mean_absolute_difference_in_changes_between_members_as_percent_of_their_mean_size": 20.8}, "rev-vdW-DF2 against r²SCAN+rVV10": {"on_each_member's_sign": {"agree": 1, "disagree": 0, "too_close_to_tell": 1}, "on_each_pair's_order": {"agree": 1, "disagree": 0}, "mean_difference": -0.095, "mean_absolute_difference_as_percent_of_the_mean_size": 79.2, "mean_absolute_difference_in_changes_between_members_as_percent_of_their_mean_size": 12.5}, "HSE06+D3(BJ) against r²SCAN+rVV10": {"on_each_member's_sign": {"agree": 0, "disagree": 0, "too_close_to_tell": 2}, "on_each_pair's_order": {"agree": 0, "disagree": 0, "too_close_to_tell": 1}, "mean_difference": -0.095, "mean_absolute_difference_as_percent_of_the_mean_size": 172.7, "mean_absolute_difference_in_changes_between_members_as_percent_of_their_mean_size": 100.0}}}, {"quantity": "binding of the last atom, against a lone adatom, in eV", "methods_and_checks": ["Slab DFT in our DFT code, on the lowest flat and heaped clusters that a search with learned potentials and DFT found. Each semilocal method relaxed those, and any hybrid's or VASP's values are single points. A positive binding is a gain. One that breaks or much stretches a bond of the slab counts as reacted, and is used only where no other was found, or where most clusters react. A cluster is heaped if an atom sits on top of others, or stands over 1.2 Å above one and clearly further from the slab, so an upright one counts. Any other is called flat, and can be tilted, puckered or even three-dimensional. Either may be a saddle. This method missed our own marks against measurements. In r²SCAN+rVV10, dimers' binding on metals had a median error of 47% (0.09 eV; always guessing the measured median gives 34%), too strong in 6 of 14, with the right sign in 10 of 11 changes over 0.1 eV. Lone atoms' binding, nearly all on metals, had a median error of 26% (0.53 eV; always guessing the measured median gives 15%), too strong in 21 of 26, with the right sign in 48 of 62 changes over 0.1 eV. Whether the flat cluster of six is the lower gave the observed wetting in 50 of 59 pairs, and wrongly said 'wets' in 9 and 'does not wet' in 0, while guessing that metals alone are wetted gets 50. No nitride, silica or passivated face was among these. The search can miss a form's lowest cluster, and the slab, its mesh or a sheet's cell can be too small. A search of twice the effort from another seed, on 25 random pairs whose surface mostly stays intact, ended over 0.1 eV lower for 8 of 129 structures and as much higher for 1 (by at most 1.2 eV, or 11% of that one's binding against free atoms). It found 6 forms that the first hadn't, and missed 3. With a denser mesh (and a metal one layer thicker) or a wider sheet, the binding per atom of 12 clusters of four against free atoms moved by at most 0.09 eV (2%). Heaped less flat moved by at most 0.11 eV (10% of its mean size), but for one case whose new search missed the lowest heap, by 2.0 eV."], "members": [{"member": "2 atoms", "note": "Its flat form's atoms differ in height by 0.9 Å, so that form isn't a level layer. Its own record lists doubts.", "r²SCAN+rVV10": 1.94, "PBEsol": 2.15, "rev-vdW-DF2": 1.81, "HSE06+D3(BJ)": 1.54}, {"member": "3 atoms", "note": "Its flat form's atoms differ in height by 1.2 Å, so that form isn't a level layer. Its own record lists doubts.", "r²SCAN+rVV10": 0.95, "PBEsol": 1.07, "rev-vdW-DF2": 0.83}, {"member": "4 atoms", "note": "Its flat form's atoms differ in height by 1.8 Å, so that form isn't a level layer. Its own record lists doubts.", "r²SCAN+rVV10": 1.8, "PBEsol": 1.97, "rev-vdW-DF2": 1.79}, {"member": "5 atoms", "note": "Its flat form's atoms differ in height by 1.8 Å, so that form isn't a level layer. Its own record lists doubts.", "r²SCAN+rVV10": 1.43, "PBEsol": 1.62, "rev-vdW-DF2": 1.26}, {"member": "6 atoms", "note": "In r²SCAN+rVV10 the lone adatom has sunk into the surface, while 3 of the 6 atoms of the cluster that the energies use lie over 1.5 Å higher. So its bindings against lone adatoms include the cost of bringing those up, and don't say how atoms bind when they meet on top of the surface. Its flat form's atoms differ in height by 1.5 Å, so that form isn't a level layer. Its own record lists doubts.", "r²SCAN+rVV10": 2.08, "PBEsol": 2.29, "rev-vdW-DF2": 2.03}], "agreement": {"margin": 0.05, "all methods": {"on_each_member's_sign": {"agree": 5, "disagree": 0}, "on_each_pair's_order": {"agree": 9, "disagree": 0, "too_close_to_tell": 1}}, "PBEsol against r²SCAN+rVV10": {"on_each_member's_sign": {"agree": 5, "disagree": 0}, "on_each_pair's_order": {"agree": 10, "disagree": 0}, "mean_difference": 0.18, "mean_absolute_difference_as_percent_of_the_mean_size": 11.0, "mean_absolute_difference_in_changes_between_members_as_percent_of_their_mean_size": 7.9}, "rev-vdW-DF2 against r²SCAN+rVV10": {"on_each_member's_sign": {"agree": 5, "disagree": 0}, "on_each_pair's_order": {"agree": 9, "disagree": 0, "too_close_to_tell": 1}, "mean_difference": -0.096, "mean_absolute_difference_as_percent_of_the_mean_size": 5.9, "mean_absolute_difference_in_changes_between_members_as_percent_of_their_mean_size": 14.4}}}, {"quantity": "energy per atom over the bulk metal, in eV", "methods_and_checks": ["Slab DFT in our DFT code, on the lowest flat and heaped clusters that a search with learned potentials and DFT found. Each semilocal method relaxed those, and any hybrid's or VASP's values are single points. A positive binding is a gain. One that breaks or much stretches a bond of the slab counts as reacted, and is used only where no other was found, or where most clusters react. A cluster is heaped if an atom sits on top of others, or stands over 1.2 Å above one and clearly further from the slab, so an upright one counts. Any other is called flat, and can be tilted, puckered or even three-dimensional. Either may be a saddle. This method missed our own marks against measurements. In r²SCAN+rVV10, dimers' binding on metals had a median error of 47% (0.09 eV; always guessing the measured median gives 34%), too strong in 6 of 14, with the right sign in 10 of 11 changes over 0.1 eV. Lone atoms' binding, nearly all on metals, had a median error of 26% (0.53 eV; always guessing the measured median gives 15%), too strong in 21 of 26, with the right sign in 48 of 62 changes over 0.1 eV. Whether the flat cluster of six is the lower gave the observed wetting in 50 of 59 pairs, and wrongly said 'wets' in 9 and 'does not wet' in 0, while guessing that metals alone are wetted gets 50. No nitride, silica or passivated face was among these. The search can miss a form's lowest cluster, and the slab, its mesh or a sheet's cell can be too small. A search of twice the effort from another seed, on 25 random pairs whose surface mostly stays intact, ended over 0.1 eV lower for 8 of 129 structures and as much higher for 1 (by at most 1.2 eV, or 11% of that one's binding against free atoms). It found 6 forms that the first hadn't, and missed 3. With a denser mesh (and a metal one layer thicker) or a wider sheet, the binding per atom of 12 clusters of four against free atoms moved by at most 0.09 eV (2%). Heaped less flat moved by at most 0.11 eV (10% of its mean size), but for one case whose new search missed the lowest heap, by 2.0 eV."], "members": [{"member": "2 atoms", "note": "Its flat form's atoms differ in height by 0.9 Å, so that form isn't a level layer. Its own record lists doubts.", "r²SCAN+rVV10": 1.74, "PBEsol": 1.8, "rev-vdW-DF2": 1.55}, {"member": "3 atoms", "note": "Its flat form's atoms differ in height by 1.2 Å, so that form isn't a level layer. Its own record lists doubts.", "r²SCAN+rVV10": 1.75, "PBEsol": 1.8, "rev-vdW-DF2": 1.58}, {"member": "4 atoms", "note": "Its flat form's atoms differ in height by 1.8 Å, so that form isn't a level layer. Its own record lists doubts.", "r²SCAN+rVV10": 1.54, "PBEsol": 1.57, "rev-vdW-DF2": 1.35}, {"member": "5 atoms", "note": "Its flat form's atoms differ in height by 1.8 Å, so that form isn't a level layer. Its own record lists doubts.", "r²SCAN+rVV10": 1.49, "PBEsol": 1.51, "rev-vdW-DF2": 1.32}, {"member": "6 atoms", "note": "Its flat form's atoms differ in height by 1.5 Å, so that form isn't a level layer. Its own record lists doubts.", "r²SCAN+rVV10": 1.35, "PBEsol": 1.35, "rev-vdW-DF2": 1.17}], "agreement": {"margin": 0.04, "all methods": {"on_each_member's_sign": {"agree": 5, "disagree": 0}, "on_each_pair's_order": {"agree": 8, "disagree": 0, "too_close_to_tell": 2}}, "PBEsol against r²SCAN+rVV10": {"on_each_member's_sign": {"agree": 5, "disagree": 0}, "on_each_pair's_order": {"agree": 9, "disagree": 0, "too_close_to_tell": 1}, "mean_difference": 0.032, "mean_absolute_difference_as_percent_of_the_mean_size": 2.0, "mean_absolute_difference_in_changes_between_members_as_percent_of_their_mean_size": 14.3}, "rev-vdW-DF2 against r²SCAN+rVV10": {"on_each_member's_sign": {"agree": 5, "disagree": 0}, "on_each_pair's_order": {"agree": 8, "disagree": 0, "too_close_to_tell": 2}, "mean_difference": -0.18, "mean_absolute_difference_as_percent_of_the_mean_size": 11.4, "mean_absolute_difference_in_changes_between_members_as_percent_of_their_mean_size": 5.7}}}]}